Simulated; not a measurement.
{"formula": "AuAsTeO6", "space_group": "P-31c", "property": "plasma frequency and Fermi velocity", "method": {"name": "r²SCAN", "program": "The DFT code and BoltzTraP2 26.3.1", "known_error": "In our tests on 28 metals, its plasma frequencies missed the measured ones by 13% in the median and were mostly too high, most of all in the magnets Fe and FeSn, at 1.7 and 2.6 times the measured."}, "notes": ["BoltzTraP2 interpolated the bands from 2007 irreducible k-points. The sums over the Fermi surface are at 300 K, without spin–orbit coupling. The plasma frequency is Drude's, unscreened. All electrons are taken to have one mean free path λ, which isn't calculated. Correlations that make electrons heavier are left out."], "caution": "Some of these results are doubtful; see the notes after them.", "structure": {"cell": {"a": 5.04, "c": 10.705}, "sites": [["Au", "2b", 0, 0, 0], ["As", "2c", "1/3", "2/3", 0.25], ["Te", "2d", "2/3", "1/3", 0.25], ["O", "12i", 0.0136, 0.3844, 0.1513]], "relaxed_in": "r²SCAN", "starting_structure": "a guess, made by putting other elements into a known structure and scaling its cell"}, "values": {"plasma_frequency_eV": 0.89, "rms_fermi_velocity_1e5_m_per_s": 2.18, "resistivity_times_mean_free_path_1e-16_ohm_m2": 194, "lowest_plasma_frequency_eV": 0.88, "highest_plasma_frequency_eV": 0.89, "resistivity_times_mean_free_path_along_best_axis_1e-16_ohm_m2": 177, "resistivity_times_mean_free_path_along_worst_axis_1e-16_ohm_m2": 203}, "ground_state": {"method": "r²SCAN", "program": "dft", "energy_above_hull_meV_per_atom": 132, "magnetic_order": "none"}, "notes_on_the_results": {"notes": ["The plasma frequency is 0.89 eV in the ab plane and 0.88 along c, with a root mean square of 0.89. On their own k-mesh, these sums have 0.083 states per eV and atom at the Fermi level.", "The resistivity times λ is 203 × 10⁻¹⁶ Ω m² in the ab plane and 177 along c, with a harmonic mean of 194.", "In this method it has few carriers, whose number rests on a slight overlap of the bands, so these figures are only rough.", "The remaining notes are on the crystal's structure and ground state.", "The ground state's bands, in r²SCAN, touch or overlap only slightly, and that functional can close a real gap.", "Spin–orbit coupling takes the ground state's density of states at the Fermi level from 0.08 to 0.11 per eV per atom."]}, "run_times": {"this_property": ["r²SCAN single point with band energies, 10 runs (18 atoms, 256 k-points): from 13 s (bands at 112 k-points) to 42 s (bands at 1,003 k-points) on 16 vCPUs (AMD EPYC), summing to 4.5 min.", "BoltzTraP2, band interpolation and Boltzmann transport, 5 runs (18 atoms): from 3 s (5 bands, 50 irreducible k-points) to 23 s (6 bands, 2,007 irreducible k-points) on 4 vCPUs (Intel Xeon), summing to 37 s.", "Together these used 74 vCPU-minutes."]}}